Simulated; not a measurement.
{"series": "Guests in Ti₂AlN, on the N site", "what_changes": "the guest", "about": "These values are gathered from the members' own records, and the series may have further members that aren't given here. A pair of members is compared in the methods that have both. The methods disagree on it if two put it in opposite orders, each by more than any stated margin, and it's otherwise too close to tell if one is within that margin. Signs are counted likewise. A percentage is null where the mean size is within the margin. Agreement between methods doesn't show that they're right.", "quantities": [{"quantity": "the solution energy from the guest's element, with the replaced atom going to its own pure element, in eV", "methods_and_checks": ["Calculated in the DFT code at 0 K, at r²SCAN's structures, which began from a learned potential's search. The other methods are single points. These solution energies haven't been checked against measurements."], "members": [{"member": "Be", "r²SCAN": 5.79, "PBEsol": 5.82, "RPBE": 4.83, "optB86b-vdW": 5.71}, {"member": "Si", "r²SCAN": 5.97, "PBEsol": 5.81, "RPBE": 4.99, "optB86b-vdW": 5.81}, {"member": "Mn", "r²SCAN": 8.49, "PBEsol": 7.99, "RPBE": 7.12, "optB86b-vdW": 7.82}, {"member": "Fe", "r²SCAN": 8.08, "PBEsol": 7.46, "RPBE": 6.66, "optB86b-vdW": 7.33}, {"member": "Co", "r²SCAN": 7.4, "PBEsol": 7.13, "RPBE": 6.25, "optB86b-vdW": 6.99}, {"member": "Cu", "r²SCAN": 7.65, "PBEsol": 7.6, "RPBE": 6.68, "optB86b-vdW": 7.47}, {"member": "Zn", "r²SCAN": 7.74, "PBEsol": 7.66, "RPBE": 6.83, "optB86b-vdW": 7.55}, {"member": "Ga", "r²SCAN": 7.18, "PBEsol": 7.09, "RPBE": 6.32, "optB86b-vdW": 7.02}, {"member": "Ge", "r²SCAN": 6.48, "PBEsol": 6.35, "RPBE": 5.63, "optB86b-vdW": 6.31}, {"member": "Ru", "r²SCAN": 8.09, "PBEsol": 8.17, "RPBE": 7.01, "optB86b-vdW": 8.01}, {"member": "Rh", "r²SCAN": 7.44, "PBEsol": 7.5, "RPBE": 6.38, "optB86b-vdW": 7.38}, {"member": "Pd", "r²SCAN": 8.1, "PBEsol": 8.01, "RPBE": 7.0, "optB86b-vdW": 7.93}, {"member": "Ag", "r²SCAN": 10.23, "PBEsol": 9.96, "RPBE": 9.07, "optB86b-vdW": 9.86}, {"member": "Cd", "r²SCAN": 10.88, "PBEsol": 10.61, "RPBE": 9.78, "optB86b-vdW": 10.45}, {"member": "In", "r²SCAN": 10.86, "PBEsol": 10.61, "RPBE": 9.83, "optB86b-vdW": 10.5}, {"member": "Sn", "r²SCAN": 10.42, "PBEsol": 10.18, "RPBE": 9.32, "optB86b-vdW": 10.06}, {"member": "Sb", "r²SCAN": 9.88, "PBEsol": 9.63, "RPBE": 8.78, "optB86b-vdW": 9.54}, {"member": "Os", "r²SCAN": 8.85, "PBEsol": 8.93, "RPBE": 7.72, "optB86b-vdW": 8.71}, {"member": "Ir", "r²SCAN": 7.73, "PBEsol": 7.86, "RPBE": 6.65, "optB86b-vdW": 7.67}, {"member": "Pt", "r²SCAN": 7.64, "PBEsol": 7.69, "RPBE": 6.56, "optB86b-vdW": 7.55}, {"member": "Au", "r²SCAN": 9.35, "PBEsol": 9.19, "RPBE": 8.2, "optB86b-vdW": 9.08}, {"member": "Bi", "r²SCAN": 11.85, "PBEsol": 11.54, "RPBE": 10.72, "optB86b-vdW": 11.42}], "agreement": {"margin": 0.05, "PBEsol against r²SCAN": {"on_each_member's_sign": {"agree": 22, "disagree": 0}, "on_each_pair's_order": {"agree": 214, "disagree": 5, "too_close_to_tell": 12}, "mean_difference": -0.15, "mean_absolute_difference_as_percent_of_the_mean_size": 2.2, "mean_absolute_difference_in_changes_between_members_as_percent_of_their_mean_size": 11.4}, "RPBE against r²SCAN": {"on_each_member's_sign": {"agree": 22, "disagree": 0}, "on_each_pair's_order": {"agree": 219, "disagree": 2, "too_close_to_tell": 10}, "mean_difference": -1.08, "mean_absolute_difference_as_percent_of_the_mean_size": 12.8, "mean_absolute_difference_in_changes_between_members_as_percent_of_their_mean_size": 7.8}, "optB86b-vdW against r²SCAN": {"on_each_member's_sign": {"agree": 22, "disagree": 0}, "on_each_pair's_order": {"agree": 215, "disagree": 6, "too_close_to_tell": 10}, "mean_difference": -0.27, "mean_absolute_difference_as_percent_of_the_mean_size": 3.2, "mean_absolute_difference_in_changes_between_members_as_percent_of_their_mean_size": 11.1}}}]}